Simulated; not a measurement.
{"material": "P6₃/mmc Ta₂GaC(0001) on R-3m CuInO₂(11-20)", "family": "metals on semiconductors and insulators", "design": {"substrate": "CuInO2", "film": "Ta2GaC", "fit": 1}, "method": "One abrupt interface between two stoichiometric slabs in vacuum, at 0 K, with the film strained to the substrate. Indices are on the axes of each space group's standard setting. Each crystal was relaxed beforehand in r²SCAN+rVV10 in VASP. The learned potential PET-MAD ranked its faces and endings, and with D3 chose the arrangement, and but for magnetic metals and some other magnets set the film's thinning and inner displacements and each slab's far face, which DFT holds as they are. r²SCAN+rVV10 in our DFT code (PAW, 480 eV, dipole correction) relaxed up to 6 Å on each side of the interface, and the same atoms of each slab alone, for up to three pairs of endings. The values are those of the pair with the highest work of separation less the cost of its two cuts, which is the potential's less what the bare slabs gain in DFT. Band edges are those of the unstrained bulk crystals in HSE06, plus any spin–orbit shift from r²SCAN in VASP, lined up by the atoms' potentials in each slab's middle, and followed to the interface along any field there.", "check_against_measurements": {"summary": "The barriers were compared with published measurements on 249 pairs, whatever face was measured and with a pair's two barriers related by its measured gap, and were 0.45 eV off for electrons and 0.53 for holes (root mean square), with the largest misses on wide gaps. Their differences between two substrates under one metal beat predicting none, though for electrons only narrowly without the gaps of over 5 eV, but those between two metals on one substrate didn't: they were 0.44 eV off against 0.38, though 70% of those measured at 0.2 eV or more had the right sign. The works were compared with those of 62 pairs, mostly from liquid drops on ceramics or glass and then raised by 28% (the median by which the solid metals' calculated surface energies exceed their liquids' measured surface tensions), and were 0.76 J/m² too high on average, most of all on nitrides, SiC and diamond, and their differences were worse than predicting none (1.04 against 0.54 J/m²). The dipole is unchecked. Where two metals' barriers were calculated to differ by 0.65 eV or more, the measured difference was typically a third of that, so a ranking of metals is the calculation's, and may not hold in real contacts. The 25 electron barriers that were calculated at 0.6 eV or less, with 1.5 eV or more for holes, were 0.5 eV too low on average. About a fifth of the library was added after this comparison: most of its magnets, ordered alloys and semimetals, every crystal of over 24 atoms, and those with Pr, Nd or a noble gas. Eleven electron barriers with those metals, seven of them Cr's, were then 0.77 eV off, or 0.43 without Cr on BN, which was 2.2 eV too low. Three more were stopped unfinished.", "properties": {"electron barrier": {"bar": "missed, with an error in a change of substrate of 0.63 eV, against a bar of 0.40 and 1.31 for predicting no change", "least_change_taken_as_resolved": "0.65 eV"}, "hole barrier": {"bar": "missed, with an error in a change of substrate of 0.80 eV, against a bar of 0.40 and 1.71 for predicting no change", "least_change_taken_as_resolved": "0.8 eV"}}, "failed": {"a barrier's change between two metals on one substrate": "an error of 0.44 eV, against a bar of 0.40 and 0.38 for predicting no change", "work of separation": "an error in a change of 1.04 J/m², against a bar of 0.45 and 0.54 for predicting no change"}}, "known_limit": "Against measurements of liquid metals on crystals with a gap, this method's works of separation did worse than predicting no change. They are those of ideal, clean faces, and can be many times the measured ones, above all on diamond, SiC and nitrides. Our DFT code often warns that a k-mesh, which is shifted off Γ, lacks the crystal's symmetry. For 107 bulk crystals with that warning, the HSE06 gaps were within 0.1 eV of VASP's. Its effect on the slabs is untested.", "warnings": ["Nothing tests how far the two crystals would react in time, or whether this interface could be grown. Other faces, endings or oxygen contents can give very different values."], "caution": "Some of these results are doubtful; see the notes after them.", "substrate": {"formula": "CuInO2", "space_group": "R-3m", "lattice_lengths_A": [3.299, 3.299, 17.358], "face": "(11-20)", "cells_in_the_ending": 1, "outer_planes_before_relaxing": "CuInO₂, CuInO₂ at 1.6 Å", "on_the_relaxed_bare_face": "each element's outermost atom lies at a depth of 0.0 Å for O, 0.1 Å for In and 0.1 Å for Cu", "hse06_gap_eV": 1.69, "r2scan_rvv10_gap_without_spin_orbit_coupling_eV": 0.66, "spin_orbit_coupling_included": true, "bare_ionisation_energy_eV": 5.28, "bare_electron_affinity_eV": 3.59}, "film": {"formula": "Ta2GaC", "space_group": "P6_3/mmc", "lattice_lengths_A": [3.097, 3.097, 13.534], "face": "(0001)", "cells_in_the_ending": 1, "outer_planes_before_relaxing": "Ta, C at 1.2 Å, Ta at 2.5 Å", "on_the_relaxed_bare_face": "each element's outermost atom lies at a depth of 0.0 Å for Ta, 1.2 Å for C and 4.6 Å for Ga", "note": "The lattice lengths are the unstrained crystal's, and the bare levels the strained film's.", "bare_work_function_eV": 5.04}, "fit": "8 cells of Ta₂GaC(0001) on 2 of CuInO₂(11-20), with [11-20] along [1-10-1], in 66.1 Å² and 176 atoms; the film is strained by +2.6% and −3.0% in the plane and +0.2% along its normal", "values": {"electron_barrier_eV": 0.46, "hole_barrier_eV": 1.22, "work_of_separation_J_per_m2": 3.48, "shortest_distance_across_A": 2.05, "interface_dipole_eV": 0.99}, "standard_errors": {}, "definitions": {"electron_barrier_eV": "The substrate's conduction edge less the Fermi level.", "hole_barrier_eV": "The Fermi level less the substrate's valence edge.", "work_of_separation_J_per_m2": "The energy to part the interface into two relaxed slabs, with the film still strained.", "shortest_distance_across_A": "The shortest distance between an atom of the substrate and one of the film.", "interface_dipole_eV": "How far joining raises the film's levels against the substrate's, from where a common vacuum level puts them."}, "search": ["the learned potential PET-MAD, with D3's dispersion, relaxed 32 placings of 2 pairs of endings, and has a work of separation of 3.69 J/m² for this one", "CuInO₂ ends, before relaxing and in one cell of its face, in CuInO₂, CuInO₂ at 1.6 Å", "Ta₂GaC ends, before relaxing and in one cell of its face, in Ta, C at 1.2 Å, Ta at 2.5 Å"], "other_endings": [], "bonding": "shortest distance across 2.05 Å (Ta–O, the film's atom first); contacts within 1.17 times their covalent radii and 0.7 Å of both atoms' shortest: Ta–O 13.6 per nm² at 2.05–2.25 Å, Ta–Cu 10.6 per nm² at 2.63–2.79 Å, Ta–In 1.5 per nm² at 2.88 Å", "structure": {"cell_A": [[1.905, 5.786, 0.0], [-9.524, 5.786, 0.0], [0.0, 0.0, 48.0]], "symbols": "Cu In O O Cu In O O Cu In O O Cu In O O Cu In O O Cu In O O Cu In O O Cu In O O Cu In O O Cu In O O Cu In O O Cu In O O Cu In O O Cu In O O Cu In O O Cu In O O Cu In O O Cu In O O Cu In O O Cu In O O Cu In O O Cu In O O Cu In O O Cu In O O Cu In O O Cu In O O Cu In O O Cu In O O Ga Ta C Ta Ga Ta C Ta Ga Ta C Ta Ga Ta C Ta Ga Ta C Ta Ga Ta C Ta Ga Ta C Ta Ga Ta C Ta Ga Ta C Ta Ga Ta C Ta Ga Ta C Ta Ga Ta C Ta Ga Ta C Ta Ga Ta C Ta Ga Ta C Ta Ga Ta C Ta", "substrate_atoms": 112, "positions_from_the_learned_potential_A": [[-0.95, 5.77, 6.63], [-8.57, 8.67, 6.6], [-0.78, 3.95, 6.5], [-1.13, 7.6, 6.51], [1.9, 5.78, 8.25], [-1.9, 2.89, 8.03], [-3.77, 3.97, 8.17], [-0.04, 1.8, 8.18], [-0.95, 5.78, 9.74], [-8.57, 8.68, 9.78], [-0.95, 3.95, 9.75], [-2.85, 1.83, 9.75], [1.9, 5.79, 11.4], [-1.9, 2.89, 11.4], [-3.81, 3.95, 11.4], [-0.0, 1.83, 11.4], [-0.95, 5.79, 13.05], [0.95, 2.89, 13.05], [-0.95, 3.95, 13.05], [-2.86, 1.83, 13.05], [1.9, 5.79, 14.7], [-1.9, 2.89, 14.7], [-3.81, 3.95, 14.7], [-0.0, 1.83, 14.7], [-0.95, 5.79, 16.35], [0.95, 2.89, 16.35], [-0.95, 3.95, 16.35], [-2.86, 1.83, 16.35], [1.9, 5.79, 18.0], [-1.9, 2.89, 18.0], [-3.81, 3.95, 18.0], [-0.0, 1.83, 18.0], [-0.95, 5.79, 19.65], [0.95, 2.89, 19.65], [-0.95, 3.95, 19.65], [-2.86, 1.83, 19.65], [1.9, 5.79, 21.3], [-1.9, 2.89, 21.3], [-3.81, 3.95, 21.3], [-0.0, 1.83, 21.3], [-0.95, 5.79, 22.95], [0.95, 2.89, 22.95], [-0.95, 3.95, 22.95], [-2.86, 1.83, 22.95], [-9.41, 5.84, 24.67], [-1.87, 2.89, 24.63], [-3.81, 3.86, 24.64], [0.1, 1.89, 24.69], [-0.73, 4.96, 28.0], [-8.45, 8.84, 26.39], [-0.95, 3.64, 26.57], [-0.94, 7.31, 25.94], [-6.25, 6.68, 28.05], [-1.91, 1.93, 27.73], [-4.0, 4.32, 29.01], [0.57, 2.05, 28.44], [-6.67, 5.77, 6.63], [-2.86, 8.67, 6.6], [-6.49, 3.95, 6.5], [-6.84, 7.6, 6.51], [-3.81, 5.78, 8.25], [-5.71, 8.67, 8.03], [-7.58, 9.76, 8.17], [-3.85, 7.59, 8.18], [-6.66, 5.78, 9.74], [-2.86, 8.68, 9.78], [-4.76, 9.74, 9.75], [-6.66, 7.61, 9.75], [-3.81, 5.79, 11.4], [-5.71, 8.68, 11.4], [-7.62, 9.74, 11.4], [-3.81, 7.62, 11.4], [-6.67, 5.79, 13.05], [-2.86, 8.68, 13.05], [-4.76, 9.74, 13.05], [-6.67, 7.62, 13.05], [-3.81, 5.79, 14.7], [-5.71, 8.68, 14.7], [-7.62, 9.74, 14.7], [-3.81, 7.62, 14.7], [-6.67, 5.79, 16.35], [-2.86, 8.68, 16.35], [-4.76, 9.74, 16.35], [-6.67, 7.62, 16.35], [-3.81, 5.79, 18.0], [-5.71, 8.68, 18.0], [-7.62, 9.74, 18.0], [-3.81, 7.62, 18.0], [-6.67, 5.79, 19.65], [-2.86, 8.68, 19.65], [-4.76, 9.74, 19.65], [-6.67, 7.62, 19.65], [-3.81, 5.79, 21.3], [-5.71, 8.68, 21.3], [-7.62, 9.74, 21.3], [-3.81, 7.62, 21.3], [-6.67, 5.79, 22.95], [-2.86, 8.68, 22.95], [-4.76, 9.74, 22.95], [-6.67, 7.62, 22.95], [-3.95, 5.67, 24.47], [-5.74, 8.67, 24.54], [-7.65, 9.8, 24.62], [-3.91, 7.5, 24.46], [-6.84, 6.0, 25.78], [-2.83, 8.24, 26.2], [-6.74, 4.22, 25.81], [-6.61, 7.73, 26.32], [-9.37, 5.99, 27.97], [-5.01, 9.26, 27.72], [-7.22, 9.94, 27.92], [-3.04, 7.19, 29.05], [-6.15, 6.44, 41.5], [-5.75, 4.76, 39.37], [-4.4, 5.95, 38.12], [-6.14, 6.42, 36.87], [-5.73, 4.68, 34.72], [-6.16, 6.44, 32.55], [-4.38, 5.98, 31.33], [-5.73, 4.83, 30.08], [-8.29, 8.61, 41.5], [-7.89, 6.93, 39.37], [-6.54, 8.12, 38.12], [-8.29, 8.59, 36.87], [-7.87, 6.84, 34.72], [-8.28, 8.6, 32.57], [-6.57, 8.17, 31.31], [-7.91, 6.99, 30.09], [-0.91, 5.0, 41.5], [-0.51, 3.31, 39.37], [0.84, 4.5, 38.12], [-0.91, 4.97, 36.87], [-0.49, 3.23, 34.72], [-0.91, 4.97, 32.57], [0.85, 4.49, 31.29], [-0.5, 3.28, 30.08], [-3.05, 7.17, 41.5], [-2.66, 5.48, 39.37], [-1.3, 6.67, 38.12], [-3.05, 7.14, 36.87], [-2.64, 5.4, 34.72], [-3.04, 7.16, 32.58], [-1.31, 6.68, 31.37], [-2.64, 5.47, 30.07], [-5.2, 9.34, 41.5], [-4.8, 7.65, 39.37], [-3.45, 8.84, 38.12], [-5.19, 9.31, 36.87], [-4.78, 7.57, 34.72], [-5.21, 9.34, 32.55], [-3.46, 8.89, 31.33], [-4.79, 7.69, 30.12], [-9.24, 5.72, 41.5], [-6.94, 9.82, 39.37], [-7.49, 5.23, 38.12], [-9.24, 5.7, 36.87], [-6.92, 9.74, 34.72], [-9.24, 5.7, 32.55], [-7.53, 5.25, 31.3], [-6.94, 9.87, 29.97], [-1.86, 2.1, 41.5], [0.44, 6.21, 39.37], [-0.11, 1.61, 38.12], [-1.86, 2.08, 36.87], [0.46, 6.12, 34.72], [-1.85, 2.08, 32.58], [-0.13, 1.6, 31.31], [0.35, 6.19, 30.14], [-4.01, 4.27, 41.5], [-3.61, 2.59, 39.37], [-2.26, 3.78, 38.12], [-4.0, 4.25, 36.87], [-3.59, 2.51, 34.72], [-3.98, 4.26, 32.57], [-2.22, 3.77, 31.35], [-3.63, 2.61, 30.12]], "relaxed_positions_A": [[-0.95, 5.77, 6.63], [-8.57, 8.67, 6.6], [-0.78, 3.95, 6.5], [-1.13, 7.6, 6.51], [1.9, 5.78, 8.25], [-1.9, 2.89, 8.03], [-3.77, 3.97, 8.17], [-0.04, 1.8, 8.18], [-0.95, 5.78, 9.74], [-8.57, 8.68, 9.78], [-0.95, 3.95, 9.75], [-2.85, 1.83, 9.75], [1.9, 5.79, 11.4], [-1.9, 2.89, 11.4], [-3.81, 3.95, 11.4], [0.0, 1.83, 11.4], [-0.95, 5.79, 13.05], [0.95, 2.89, 13.05], [-0.95, 3.95, 13.05], [-2.86, 1.83, 13.05], [1.9, 5.79, 14.7], [-1.9, 2.89, 14.7], [-3.81, 3.95, 14.7], [0.0, 1.83, 14.7], [-0.95, 5.79, 16.35], [0.95, 2.89, 16.35], [-0.95, 3.95, 16.35], [-2.86, 1.83, 16.35], [1.9, 5.79, 18.0], [-1.9, 2.89, 18.0], [-3.81, 3.95, 18.0], [0.0, 1.83, 18.0], [-0.95, 5.79, 19.65], [0.95, 2.89, 19.65], [-0.95, 3.95, 19.65], [-2.86, 1.83, 19.65], [1.9, 5.79, 21.3], [-1.9, 2.89, 21.3], [-3.81, 3.95, 21.3], [0.0, 1.83, 21.3], [-0.95, 5.79, 22.95], [0.95, 2.89, 22.95], [-0.95, 3.95, 22.95], [-2.86, 1.83, 22.95], [-9.44, 5.85, 24.68], [-1.87, 2.9, 24.63], [-3.81, 3.9, 24.64], [0.09, 1.89, 24.69], [-0.77, 4.89, 28.08], [-8.44, 8.82, 26.39], [-0.94, 3.59, 26.64], [-1.02, 7.39, 25.93], [-6.17, 6.6, 28.08], [-1.89, 1.8, 27.68], [-3.96, 4.28, 28.99], [0.58, 2.02, 28.53], [-6.67, 5.77, 6.63], [-2.86, 8.67, 6.6], [-6.49, 3.95, 6.5], [-6.84, 7.6, 6.51], [-3.81, 5.78, 8.25], [-5.71, 8.67, 8.03], [-7.58, 9.76, 8.17], [-3.85, 7.59, 8.18], [-6.66, 5.78, 9.74], [-2.86, 8.68, 9.78], [-4.76, 9.74, 9.75], [-6.66, 7.61, 9.75], [-3.81, 5.79, 11.4], [-5.71, 8.68, 11.4], [-7.62, 9.74, 11.4], [-3.81, 7.62, 11.4], [-6.67, 5.79, 13.05], [-2.86, 8.68, 13.05], [-4.76, 9.74, 13.05], [-6.67, 7.62, 13.05], [-3.81, 5.79, 14.7], [-5.71, 8.68, 14.7], [-7.62, 9.74, 14.7], [-3.81, 7.62, 14.7], [-6.67, 5.79, 16.35], [-2.86, 8.68, 16.35], [-4.76, 9.74, 16.35], [-6.67, 7.62, 16.35], [-3.81, 5.79, 18.0], [-5.71, 8.68, 18.0], [-7.62, 9.74, 18.0], [-3.81, 7.62, 18.0], [-6.67, 5.79, 19.65], [-2.86, 8.68, 19.65], [-4.76, 9.74, 19.65], [-6.67, 7.62, 19.65], [-3.81, 5.79, 21.3], [-5.71, 8.68, 21.3], [-7.62, 9.74, 21.3], [-3.81, 7.62, 21.3], [-6.67, 5.79, 22.95], [-2.86, 8.68, 22.95], [-4.76, 9.74, 22.95], [-6.67, 7.62, 22.95], [-3.91, 5.71, 24.47], [-5.75, 8.68, 24.54], [-7.66, 9.8, 24.62], [-3.9, 7.54, 24.48], [-6.86, 5.98, 25.81], [-2.85, 8.38, 26.19], [-6.77, 4.21, 25.85], [-6.63, 7.71, 26.32], [-9.29, 5.96, 27.98], [-5.03, 9.19, 27.76], [-7.21, 9.88, 27.95], [-3.0, 7.14, 29.02], [-6.1, 6.42, 41.52], [-5.7, 4.74, 39.39], [-4.35, 5.93, 38.14], [-6.1, 6.4, 36.89], [-5.68, 4.66, 34.74], [-6.1, 6.39, 32.58], [-4.34, 5.93, 31.37], [-5.68, 4.79, 30.15], [-8.25, 8.59, 41.52], [-7.85, 6.91, 39.39], [-6.49, 8.1, 38.14], [-8.24, 8.57, 36.89], [-7.83, 6.83, 34.74], [-8.24, 8.57, 32.57], [-6.53, 8.13, 31.35], [-7.83, 6.96, 30.09], [-0.86, 4.98, 41.52], [-0.47, 3.29, 39.39], [0.89, 4.48, 38.14], [-0.86, 4.95, 36.89], [-0.45, 3.21, 34.74], [-0.87, 4.92, 32.58], [0.9, 4.45, 31.31], [-0.43, 3.24, 30.13], [-3.01, 7.15, 41.52], [-2.61, 5.46, 39.39], [-1.26, 6.65, 38.14], [-3.0, 7.12, 36.89], [-2.59, 5.38, 34.74], [-2.98, 7.1, 32.57], [-1.25, 6.63, 31.34], [-2.63, 5.44, 30.11], [-5.15, 9.32, 41.52], [-4.75, 7.63, 39.39], [-3.4, 8.82, 38.14], [-5.15, 9.29, 36.89], [-4.73, 7.55, 34.74], [-5.15, 9.3, 32.57], [-3.42, 8.84, 31.36], [-4.75, 7.63, 30.18], [-9.2, 5.7, 41.52], [-6.89, 9.8, 39.39], [-7.45, 5.21, 38.14], [-9.19, 5.68, 36.89], [-6.88, 9.72, 34.74], [-9.19, 5.66, 32.56], [-7.49, 5.21, 31.32], [-6.89, 9.82, 29.99], [-1.82, 2.08, 41.52], [0.49, 6.19, 39.39], [-0.07, 1.59, 38.14], [-1.81, 2.06, 36.89], [0.51, 6.1, 34.74], [-1.81, 2.04, 32.58], [-0.07, 1.56, 31.33], [0.42, 6.14, 30.15], [-3.96, 4.25, 41.52], [-3.56, 2.57, 39.39], [-2.21, 3.76, 38.14], [-3.95, 4.23, 36.89], [-3.54, 2.49, 34.74], [-3.94, 4.21, 32.57], [-2.18, 3.72, 31.33], [-3.63, 2.57, 30.14]], "largest_force_eV_per_A": 0.044}, "notes_on_the_results": {"warnings": ["The joined cell has rearranged, moving an atom of Cu in CuInO₂ by 2.5 Å, and another search could end elsewhere.", "The crystals have begun to react or mix, and the values include that. These atoms have lost at least half of their shortest bonds to their own crystal, and are bonded to the other: 2 Cu of CuInO₂ (from O to Ta) and 2 O of CuInO₂ (from Cu to Ta)."]}, "run_times": ["structure search with the learned potential PET-MAD and D3 (176 atoms): 273 s on 16 vCPUs (Intel Xeon).", "r²SCAN+rVV10 potentials and edges of a bulk crystal in our DFT code (4 atoms): 5 s on 16 vCPUs (AMD EPYC).", "HSE06 band edges of a bulk crystal in our DFT code (4 atoms): 9 s on 16 vCPUs (AMD EPYC).", "r²SCAN+rVV10 relaxation of a slab in our DFT code, 3 runs (64 to 176 atoms): 94 to 941 s each on 16 vCPUs (AMD EPYC).", "r²SCAN+rVV10 single point of a slab in our DFT code (176 atoms): 322 s on 60 vCPUs (AMD EPYC).", "r²SCAN+rVV10 single point of a slab in our DFT code, 2 runs (64 to 112 atoms): 64 to 120 s each on 16 vCPUs (AMD EPYC)."]}